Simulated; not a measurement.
{"reaction": "WH2Cl3 + SiH4 → WH3Cl2 + SiH3Cl", "what": "Exchange of ligands in the gas: Cl on W changes places with H on the Si of SiH4.", "about": "One reaction of two uncharged molecules in the gas. The first is a precursor for atomic layer or chemical vapour deposition, a fragment of one or the product of its earlier exchanges, and the other a co-reactant, etchant, by-product or radical that it may meet. Such reactions run where doses overlap, and are only analogues of those on a surface. The reaction was listed by rule, so the same pair may react faster in another way, and its molecules may never have been made. Each is taken as a monomer, though some, such as BH3 and many of Al's, dimerise. Formulas show which atoms are joined, and no multiple bonds.", "method": {"program": "PySCF 2.15.1, in Gaussian basis sets with density fitting. Elements beyond Kr have scalar-relativistic core potentials, and lighter ones no relativity.", "search": "The learned potential OrbMol-v2 searched each molecule's shapes, conformers and spins. It sought the path from random guesses with the bonds half made, and by drawing the free molecules together, and followed each saddle down on both sides. Isomers of one complex are taken to interconvert freely.", "structures": "The lowest few forms of each molecule and the lowest path's saddles were relaxed in ωB97X-D3(BJ), in def2-TZVP with def2-SVP on C and H. So were that path's intermediates, and the reactants' complex and the deepest one where the potential binds them by over 34 kJ/mol, in one whole spin. That functional also gave the harmonic vibrations (by finite differences), the dipoles, the Mayer bond orders and the Hirshfeld charges, whose free atoms are spherical, spin-restricted Hartree–Fock ones.", "energies": "Single points on those structures in def2-TZVPD, with no counterpoise correction. ωB97M-V is the main method, and each molecule has the spin that is lowest in it. Open shells are unrestricted, and so is a singlet saddle, pair's complex or molecule with a partly filled d shell, where ωB97X-D3(BJ) finds that lower. Those states were tested for stability only in that functional, from which the others start. The d⁰ molecules of Cr, Ru and Os were tested too, unless a doubt says otherwise, but are taken as open shells only where all four functionals prefer that by 8 kJ/mol or more, since exact exchange favours it. Other singlet molecules are restricted and untested. r²SCAN has no exact exchange, and usually puts barriers too low. Spin–orbit coupling is left out, but for the levels of free O, OH and halogen atoms, which are from separate first-order PBE0 runs in our DFT code.", "CCSD(T)": "On restricted Hartree–Fock orbitals with a frozen core, in def2-TZVPP, plus MP2's change on going to def2-QZVPP. It isn't extrapolated to a complete basis. Transition metals' outer s and p shells, and the d shells of Ga to Br and In to I, are correlated in these valence bases with no counterpoise correction, which overbinds their saddles and complexes (by up to 26 kJ/mol, or 39%, in a few tests in MP2).", "thermal_terms": "Ideal gases at 1 bar, of rigid rotors with unscaled harmonic vibrations, each in one conformer. The entropy of modes under about 100 cm⁻¹ is damped by Grimme's formula. All the methods share these terms.", "rates": "Transition-state theory from the free reactants over each saddle, with Eckart's tunnelling. That is in series with their meeting, as hard spheres 5 Å across, and with the products' parting, by detailed balance with such a meeting (or for a single product, with its falling apart at kT/h). They're forward rates, in the limit of high pressure, with any complex in a steady state. An error of 10 kJ/mol changes one eightfold at 300 °C. The shared entropies' error can be tenfold too, and isn't in the spread."}, "known_errors": ["Against measurements on small molecules, ωB97M-V missed three of our five marks. Its reaction enthalpies are off by 7 kJ/mol on average (8%) in 27 cases with no transition metal, which passed, and by 20 (24%) in 14 with one, which missed. Its 16 rates of abstraction are off threefold on average, which passed. Its 12 other rates are off twentyfold, and their changes between like cases by 106%, which missed. The worst are its only two of transition metals: Ti(NMe2)4 with NH3 is ten million times too slow, for no known reason, and Fe(CO)4 with H2, which changes spin, 20,000 times too fast. Its 20 activation energies are off by 7 kJ/mol (42%), which missed. In that order CCSD(T), which lacks that Ti case, is off by 6%, 16%, elevenfold, eightfold and 21%. Four more cases have no calculated rate. Nearly all the rates are of silanes and germanes, and none is of Mo, W, Ru, Rh or Ir, nor of an exchange between centres, a silylation, an addition to an oxo or a transfer of O.", "In 47 random cases with a rate, most of them small, a separate search from other random starts gave one over ten times higher in 1 (2%), by 300,000 times, and over ten times lower in 2.", "DFT refines only the potential's lowest saddle for a stage, unless that fails. "], "molecules": {"WH2Cl3": {"spin": "doublet", "reacting_bonds": ["W–Cl 2.26 Å, order 1.14"], "charges_e": ["W +0.44"], "dipole_D": 0.57, "symmetry_number": 1}, "SiH4": {"spin": "singlet", "reacting_bonds": ["Si–H 1.48 Å, order 0.96"], "charges_e": ["Si +0.29"], "dipole_D": 0.0, "symmetry_number": 12}, "WH3Cl2": {"spin": "doublet", "reacting_bonds": ["W–H 1.68 Å, order 0.91"], "charges_e": ["W +0.41"], "dipole_D": 0.07, "symmetry_number": 2}, "SiH3Cl": {"spin": "singlet", "reacting_bonds": ["Si–Cl 2.05 Å, order 1.13"], "charges_e": ["Si +0.34"], "dipole_D": 1.34, "symmetry_number": 3}}, "reaction_enthalpy_at_298_K_kJ_mol": {"ωB97M-V": 14.9, "PW6B95-D3(BJ)": 22.9, "PBE0-D3(BJ)": 20.8, "r²SCAN-D4": 24.6, "CCSD(T)": 19.9, "range": "9.7 kJ/mol, 47% of their mean size", "signs": "agree"}, "of_which_zero_point_kJ_mol": 2.8, "reaction_entropy_at_298_K_J_mol_K": 4.5, "ωB97M-V_reaction_free_energy_at_1_bar_kJ_mol": {"100 °C": 12.7, "200 °C": 11.5, "300 °C": 10.2, "400 °C": 8.8}, "paths": [{"whole_spin": "doublet", "tries": 192, "path": "The lowest found. A lower one may exist.", "stages": [{"saddle_between": "the reactants' complex and the products' complex, by descents in DFT", "imaginary_mode_cm-1": "240i", "enthalpy_over_the_free_reactants_at_298_K_kJ_mol": {"ωB97M-V": 53.1, "PW6B95-D3(BJ)": 46.9, "PBE0-D3(BJ)": 45.0, "r²SCAN-D4": 52.3, "CCSD(T)": 53.6, "range": "8.6 kJ/mol, 17% of their mean size", "signs": "agree"}, "of_which_zero_point_kJ_mol": 11.5, "entropy_at_298_K_J_mol_K": -163.9, "parting": ["W–Cl 2.51 Å, order 0.50", "Si–H 1.87 Å, order 0.26"], "forming": ["W–H 1.74 Å, order 0.62", "Si–Cl 2.24 Å, order 0.75"], "other_bonds_between_the_two": ["W–Si 3.07 Å, order 0.24"], "charge_on_the_first_reactants_atoms_e": -0.03, "spin_on_them": 1.01, "structure_Å": "W 0.00 0.00 0.00; Cl 1.14 1.70 -0.98; Cl 1.66 -1.48 -1.15; Cl -1.55 0.92 1.32; H -1.15 -0.59 -1.06; H 0.68 -0.83 1.30; Si 0.72 -2.98 0.23; H 2.04 -3.65 0.38; H 0.14 -3.07 1.59; H -0.57 -1.64 0.03; H -0.12 -3.70 -0.74"}], "lowest_complexes_found": [{"what": "the reactants' complex", "enthalpy_over_the_free_reactants_at_298_K_kJ_mol": {"ωB97M-V": -13.6, "PW6B95-D3(BJ)": -17.8, "PBE0-D3(BJ)": -19.5, "r²SCAN-D4": -14.9, "range": "5.9 kJ/mol, 36% of their mean size", "signs": "agree"}, "entropy_at_298_K_J_mol_K": -155.4, "parting": ["W–Cl 2.30 Å, order 1.03", "Si–H 1.53 Å, order 0.63"], "forming": ["W–H 1.92 Å, order 0.29", "Si–Cl 3.19 Å, order 0.06"], "other_bonds_between_the_two": ["W–Si 3.00 Å, order 0.26"], "charge_on_the_first_reactants_atoms_e": -0.1, "spin_on_them": 0.95}]}], "rates": {"°C": [100, 200, 300, 400], "log10_rate_constant_cm3_per_molecule_and_s": {"ωB97M-V": [-22.4, -20.7, -19.5, -18.6], "PW6B95-D3(BJ)": [-21.5, -20.0, -18.9, -18.2], "PBE0-D3(BJ)": [-21.3, -19.8, -18.7, -18.0], "r²SCAN-D4": [-22.3, -20.6, -19.4, -18.6], "CCSD(T)": [-22.5, -20.7, -19.5, -18.7], "range": [1.2, 0.9, 0.8, 0.7]}, "ωB97M-V_log10_chance_per_collision": [-13.0, -11.3, -10.2, -9.4], "ωB97M-V_limited_at_300_°C_by": "a saddle", "ωB97M-V_tunnelling_factor_at_the_highest_saddle": [1.0, 1.0, 1.0, 1.0]}, "doubts": ["An open 5d shell has strong spin–orbit coupling, which is left out, and can move these energies by tens of kJ/mol.", "Some of these results are doubtful; see the notes after them."], "notes_on_the_results": {"doubts": ["WH2Cl3 has an imaginary mode, of 80i cm⁻¹, which is counted as real. A lower structure may lie near."]}, "run_times": ["search over shapes, conformers and spins, with the learned potential OrbMol-v2, 4 runs (5 to 6 atoms): 12 to 18 s each on 4 vCPUs (AMD EPYC, Intel Xeon).", "ωB97X-D3(BJ) relaxations and vibrations, and single points in four functionals, in PySCF, 4 runs (6 atoms): 452 to 899 s each on 16 vCPUs (AMD EPYC).", "search for forms with the ligands in other places, with the learned potential OrbMol-v2, 2 runs (6 atoms): 26 to 30 s each on 4 vCPUs (Intel Xeon).", "ωB97X-D3(BJ) relaxations and vibrations, and single points in four functionals, in PySCF, 2 runs (5 atoms): 24 to 37 s each on 4 vCPUs (AMD EPYC).", "search for a reaction's path, with the learned potential OrbMol-v2, 2 runs (11 atoms): 193 to 325 s each on 16 vCPUs (AMD EPYC).", "ωB97X-D3(BJ) saddle search and vibrations, and single points in four functionals, in PySCF (11 atoms): 1,676 s on 8 vCPUs (AMD EPYC).", "ωB97X-D3(BJ) relaxation of a complex, its vibrations, and single points in four functionals, in PySCF (11 atoms): 795 s on 8 vCPUs (AMD EPYC).", "CCSD(T) in a triple-zeta basis, and MP2 in that and a quadruple-zeta one, in PySCF (11 atoms): 8,756 s on 16 vCPUs (Intel Xeon).", "CCSD(T) in a triple-zeta basis, and MP2 in that and a quadruple-zeta one, in PySCF, 2 runs (6 atoms): 495 to 2,038 s each on 8 vCPUs (AMD EPYC).", "CCSD(T) in a triple-zeta basis, and MP2 in that and a quadruple-zeta one, in PySCF, 2 runs (5 atoms): 24 to 38 s each on 4 vCPUs (AMD EPYC)."]}